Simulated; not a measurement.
{"material": "Pnma YCuS₂(100) on Cmcm CaPtO₃(011)", "family": "junctions of semiconductors and insulators", "design": {"substrate": "CaPtO3", "film": "YCuS2", "fit": 1}, "method": "One abrupt interface between two stoichiometric slabs in vacuum, at 0 K, with the film strained to the substrate. Indices are on the axes of each space group's standard setting. Each crystal was relaxed beforehand in r²SCAN+rVV10 in VASP. The learned potential PET-MAD ranked its faces and endings, and with D3 chose the arrangement, and but for magnetic metals and some other magnets set the film's thinning and inner displacements and each slab's far face, which DFT holds as they are. r²SCAN+rVV10 in our DFT code (PAW, 480 eV, dipole correction) relaxed up to 6 Å on each side of the interface, and the same atoms of each slab alone, for up to three pairs of endings. The values are those of the pair with the highest work of separation less the cost of its two cuts, which is the potential's less what the bare slabs gain in DFT. Band edges are those of the unstrained bulk crystals in HSE06, plus any spin–orbit shift from r²SCAN in VASP, lined up by the atoms' potentials in each slab's middle, and followed to the interface along any field there.", "check_against_measurements": {"summary": "The valence offsets were compared with published measurements on 103 pairs, whatever face was measured, and the conduction offsets on 40, many of them derived from measured gaps. They were 0.91 and 0.93 eV off (root mean square). Half of the valence offsets were within 0.38 eV, but 19 missed by over 1 eV, and the worst by 3.9 eV. Sorted afterwards, those with a face that is said to be made neutral by a partly filled plane, or with a warning of a field, did no better than predicting no change, and those with a gap of over 6 eV were about 1.2 eV off. The work and the dipole are unchecked. About a fifth of the library was added after this comparison: most of its magnets, ordered alloys and semimetals, every crystal of over 24 atoms, and those with Pr, Nd or a noble gas.", "properties": {"valence offset": {"bar": "missed, with a mean error in a change of 0.92 eV, against a bar of 0.35 and 1.76 for predicting no change", "least_change_taken_as_resolved": "0.95 eV"}, "conduction offset": {"bar": "missed, with a mean error in a change of 0.70 eV, against a bar of 0.35 and 1.42 for predicting no change", "least_change_taken_as_resolved": "0.95 eV"}}}, "known_limit": "Our DFT code often warns that a k-mesh, which is shifted off Γ, lacks the crystal's symmetry. For 107 bulk crystals with that warning, the HSE06 gaps were within 0.1 eV of VASP's. Its effect on the slabs is untested.", "warnings": ["Nothing tests how far the two crystals would react in time, or whether this interface could be grown. Other faces, endings or oxygen contents can give very different values."], "caution": "Some of these results are doubtful; see the notes after them.", "substrate": {"formula": "CaPtO3", "space_group": "Cmcm", "lattice_lengths_A": [3.142, 9.849, 7.357], "face": "(011)", "cells_in_the_ending": 1, "outer_planes_before_relaxing": "O₂, O at 0.6 Å, Ca₂Pt₂ at 1.0 Å, O at 1.5 Å", "on_the_relaxed_bare_face": "each element's outermost atom lies at a depth of 0.0 Å for O, 0.8 Å for Ca and 0.9 Å for Pt", "hse06_gap_eV": 3.11, "r2scan_rvv10_gap_without_spin_orbit_coupling_eV": 1.64, "spin_orbit_coupling_included": true, "bare_ionisation_energy_eV": 7.15, "bare_electron_affinity_eV": 4.04}, "film": {"formula": "YCuS2", "space_group": "Pnma", "lattice_lengths_A": [13.398, 3.93, 6.229], "face": "(100)", "cells_in_the_ending": 1, "outer_planes_before_relaxing": "S, Y at 0.9 Å, CuS at 2.2 Å", "on_the_relaxed_bare_face": "each element's outermost atom lies at a depth of 0.0 Å for S, 1.0 Å for Y and 2.0 Å for Cu", "note": "The lattice lengths are the unstrained crystal's, and the bare levels the strained film's.", "hse06_gap_eV": 2.65, "r2scan_rvv10_gap_without_spin_orbit_coupling_eV": 1.89, "spin_orbit_coupling_included": true, "bare_ionisation_energy_eV": 6.19, "bare_electron_affinity_eV": 3.54}, "fit": "3 cells of YCuS₂(100) on 2 of CaPtO₃(011), with [001] along [100], in 77.3 Å² and 232 atoms; the film is strained by +4.3% and +0.9% in the plane and −2.3% along its normal", "values": {"valence_offset_eV": 1.18, "conduction_offset_eV": 0.72, "work_of_separation_J_per_m2": 1.53, "shortest_distance_across_A": 1.69, "interface_dipole_eV": 0.23, "alignment": "staggered (type II), with the lower conduction edge in CaPtO₃ and the higher valence edge in YCuS₂"}, "standard_errors": {}, "definitions": {"valence_offset_eV": "The film's valence edge less the substrate's.", "conduction_offset_eV": "The film's conduction edge less the substrate's.", "work_of_separation_J_per_m2": "The energy to part the interface into two relaxed slabs, with the film still strained.", "shortest_distance_across_A": "The shortest distance between an atom of the substrate and one of the film.", "interface_dipole_eV": "How far joining raises the film's levels against the substrate's, from where a common vacuum level puts them."}, "search": ["the learned potential PET-MAD, with D3's dispersion, relaxed 32 placings, and has a work of separation of 1.58 J/m² for this one", "CaPtO₃ ends, before relaxing and in one cell of its face, in O₂, O at 0.6 Å, Ca₂Pt₂ at 1.0 Å, O at 1.5 Å", "YCuS₂ ends, before relaxing and in one cell of its face, in S, Y at 0.9 Å, CuS at 2.2 Å"], "other_endings": [], "bonding": "shortest distance across 1.69 Å (S–O, the film's atom first); contacts within 1.17 times their covalent radii and 0.7 Å of both atoms' shortest: S–O 1.3 per nm² at 1.69 Å, Y–O 6.5 per nm² at 2.21–2.48 Å, S–Pt 1.3 per nm² at 2.31 Å, S–Ca 1.3 per nm² at 2.65 Å", "structure": {"cell_A": [[6.284, 0.0, 0.0], [0.0, 12.293, 0.0], [0.0, 0.0, 56.0]], "symbols": "O O O Ca Pt Pt Ca O O O O O O Ca Pt Pt Ca O O O O O O Ca Pt Pt Ca O O O O O O Ca Pt Pt Ca O O O O O O Ca Pt Pt Ca O O O O O O Ca Pt Pt Ca O O O O O O Ca Pt Pt Ca O O O O O O Ca Pt Pt Ca O O O O O O Ca Pt Pt Ca O O O O O O Ca Pt Pt Ca O O O O O O Ca Pt Pt Ca O O O O O O Ca Pt Pt Ca O O O O O O Ca Pt Pt Ca O O O O O O Ca Pt Pt Ca O O O O O O Ca Pt Pt Ca O O O O O O Ca Pt Pt Ca O O O S Y Cu S S Cu Y S S Y Cu S S Cu Y S S Y Cu S S Cu Y S S Y Cu S S Cu Y S S Y Cu S S Cu Y S S Y Cu S S Cu Y S S Y Cu S S Cu Y S S Y Cu S S Cu Y S S Y Cu S S Cu Y S", "substrate_atoms": 160, "positions_from_the_learned_potential_A": [[1.57, 2.18, 6.96], [6.28, 4.69, 6.9], [6.28, 7.94, 7.35], [1.57, 0.0, 8.03], [0.0, 3.03, 7.89], [1.57, 9.11, 7.84], [1.57, 5.94, 7.79], [6.28, 10.44, 8.12], [6.28, 1.27, 8.92], [1.57, 3.84, 8.96], [0.0, 6.23, 9.8], [1.57, 8.82, 9.83], [1.57, 11.92, 10.39], [3.14, 3.97, 10.81], [1.57, 7.05, 10.81], [6.28, 0.86, 10.86], [0.0, 10.12, 10.89], [1.57, 2.08, 11.33], [1.57, 5.31, 11.82], [0.0, 7.87, 11.85], [1.57, 10.2, 12.75], [3.14, 0.47, 12.81], [3.14, 3.63, 13.31], [1.57, 7.92, 13.78], [0.0, 11.01, 13.79], [1.57, 4.86, 13.79], [1.57, 1.8, 13.8], [0.0, 6.09, 14.27], [0.0, 9.25, 14.78], [1.57, 11.82, 14.83], [3.14, 1.85, 15.7], [1.57, 4.41, 15.75], [1.57, 7.58, 16.26], [3.14, 11.87, 16.73], [1.57, 2.66, 16.74], [0.0, 8.81, 16.74], [0.0, 5.74, 16.75], [1.57, 10.03, 17.22], [1.57, 0.9, 17.72], [0.0, 3.47, 17.78], [1.57, 5.79, 18.65], [0.0, 8.36, 18.7], [0.0, 11.52, 19.2], [1.57, 3.52, 19.68], [0.0, 6.6, 19.69], [1.57, 0.46, 19.69], [1.57, 9.69, 19.69], [0.0, 1.68, 20.17], [0.0, 4.85, 20.67], [1.57, 7.41, 20.72], [0.0, 9.74, 21.59], [1.57, 0.01, 21.65], [1.57, 3.18, 22.15], [3.14, 7.47, 22.63], [1.57, 10.55, 22.63], [0.0, 4.4, 22.63], [0.0, 1.34, 22.64], [1.57, 5.63, 23.11], [1.57, 8.79, 23.62], [0.0, 11.36, 23.67], [1.56, 1.36, 24.52], [6.28, 3.92, 24.59], [0.0, 7.17, 25.1], [1.58, 11.52, 25.64], [6.28, 2.15, 25.56], [1.57, 8.38, 25.59], [1.58, 5.29, 25.53], [6.28, 9.62, 26.08], [6.23, 0.41, 26.7], [1.58, 3.01, 26.52], [0.04, 5.34, 27.46], [1.56, 7.9, 27.6], [1.6, 11.14, 28.57], [3.16, 3.04, 28.27], [1.58, 6.13, 28.56], [0.07, 0.2, 28.89], [6.28, 9.31, 28.4], [1.63, 1.44, 28.92], [1.59, 4.33, 29.52], [3.24, 6.89, 29.65], [4.71, 2.18, 6.96], [3.14, 4.69, 6.9], [3.14, 7.94, 7.35], [4.71, 0.0, 8.03], [3.14, 3.03, 7.89], [4.71, 9.11, 7.84], [4.71, 5.94, 7.79], [3.14, 10.44, 8.12], [3.14, 1.27, 8.92], [4.71, 3.84, 8.96], [3.14, 6.23, 9.8], [4.71, 8.82, 9.83], [4.71, 11.92, 10.39], [6.28, 3.97, 10.81], [4.71, 7.05, 10.81], [3.14, 0.86, 10.86], [3.14, 10.12, 10.89], [4.71, 2.08, 11.33], [4.71, 5.31, 11.82], [3.14, 7.87, 11.85], [4.71, 10.2, 12.75], [6.28, 0.47, 12.81], [6.28, 3.63, 13.31], [4.71, 7.92, 13.78], [3.14, 11.01, 13.79], [4.71, 4.86, 13.79], [4.71, 1.8, 13.8], [3.14, 6.09, 14.27], [3.14, 9.25, 14.78], [4.71, 11.82, 14.83], [6.28, 1.85, 15.7], [4.71, 4.41, 15.75], [4.71, 7.58, 16.26], [6.28, 11.87, 16.73], [4.71, 2.66, 16.74], [3.14, 8.81, 16.74], [3.14, 5.74, 16.75], [4.71, 10.03, 17.22], [4.71, 0.9, 17.72], [3.14, 3.47, 17.78], [4.71, 5.79, 18.65], [3.14, 8.36, 18.7], [3.14, 11.52, 19.2], [4.71, 3.52, 19.68], [3.14, 6.6, 19.69], [4.71, 0.46, 19.69], [4.71, 9.69, 19.69], [3.14, 1.68, 20.17], [3.14, 4.85, 20.67], [4.71, 7.41, 20.72], [3.14, 9.74, 21.59], [4.71, 0.01, 21.65], [4.71, 3.18, 22.15], [6.28, 7.47, 22.63], [4.71, 10.55, 22.63], [3.14, 4.4, 22.63], [3.14, 1.34, 22.64], [4.71, 5.63, 23.11], [4.71, 8.79, 23.62], [3.14, 11.36, 23.67], [4.72, 1.37, 24.51], [3.14, 3.99, 24.57], [3.14, 7.17, 25.11], [4.69, 11.51, 25.52], [3.14, 2.18, 25.49], [4.71, 8.38, 25.6], [4.71, 5.29, 25.52], [3.15, 9.61, 26.14], [3.16, 0.49, 26.52], [4.71, 2.99, 26.54], [3.11, 5.33, 27.47], [4.7, 7.87, 27.6], [4.72, 11.05, 29.05], [0.02, 3.11, 28.26], [4.71, 6.03, 28.52], [3.15, 0.1, 29.03], [3.1, 9.24, 28.49], [4.72, 1.47, 29.29], [4.69, 4.23, 29.56], [6.24, 6.78, 29.6], [3.61, 3.0, 49.1], [4.83, 0.96, 48.05], [2.62, 3.02, 47.05], [0.28, 3.01, 46.93], [3.41, 0.96, 45.83], [1.08, 0.97, 45.85], [5.0, 3.01, 44.64], [0.16, 0.96, 43.74], [3.31, 3.01, 42.54], [1.84, 0.96, 41.63], [4.26, 3.01, 40.46], [0.32, 3.0, 40.38], [3.43, 0.96, 39.36], [5.77, 0.95, 39.28], [1.91, 2.99, 38.11], [0.44, 0.94, 37.2], [3.58, 2.99, 36.0], [5.07, 0.94, 35.06], [2.43, 3.46, 34.12], [0.23, 2.96, 33.8], [3.44, 0.95, 32.83], [1.68, 2.08, 32.0], [4.93, 2.8, 31.29], [0.37, 0.42, 31.18], [3.61, 7.1, 49.1], [4.83, 5.06, 48.05], [2.62, 7.12, 47.05], [0.28, 7.1, 46.93], [3.41, 5.06, 45.83], [1.08, 5.06, 45.85], [5.0, 7.11, 44.64], [0.16, 5.06, 43.74], [3.31, 7.11, 42.54], [1.84, 5.06, 41.63], [4.26, 7.1, 40.46], [0.32, 7.09, 40.38], [3.43, 5.06, 39.36], [5.77, 5.05, 39.28], [1.91, 7.08, 38.11], [0.44, 5.04, 37.2], [3.58, 7.09, 36.0], [5.11, 5.0, 35.07], [2.35, 7.61, 34.19], [0.23, 6.99, 33.76], [3.74, 4.91, 32.77], [1.62, 5.62, 32.68], [4.91, 6.97, 31.36], [1.06, 4.09, 31.11], [3.61, 11.2, 49.1], [4.83, 9.15, 48.05], [2.62, 11.22, 47.05], [0.28, 11.2, 46.93], [3.41, 9.15, 45.83], [1.08, 9.16, 45.85], [5.0, 11.2, 44.64], [0.16, 9.15, 43.74], [3.31, 11.2, 42.54], [1.84, 9.16, 41.63], [4.26, 11.2, 40.46], [0.32, 11.19, 40.38], [3.43, 9.15, 39.36], [5.77, 9.15, 39.28], [1.91, 11.18, 38.11], [0.44, 9.14, 37.2], [3.58, 11.19, 36.0], [5.07, 9.12, 35.02], [2.36, 11.76, 34.2], [0.19, 11.2, 33.99], [3.46, 8.99, 32.71], [1.4, 9.78, 32.78], [4.62, 11.15, 31.39], [0.12, 9.19, 31.05]], "relaxed_positions_A": [[1.57, 2.18, 6.96], [6.28, 4.69, 6.9], [6.28, 7.94, 7.35], [1.57, 0.0, 8.03], [0.0, 3.03, 7.89], [1.57, 9.11, 7.84], [1.57, 5.94, 7.79], [6.28, 10.44, 8.12], [6.28, 1.27, 8.92], [1.57, 3.84, 8.96], [0.0, 6.23, 9.8], [1.57, 8.82, 9.83], [1.57, 11.92, 10.39], [3.14, 3.97, 10.81], [1.57, 7.05, 10.81], [6.28, 0.86, 10.86], [0.0, 10.12, 10.89], [1.57, 2.08, 11.33], [1.57, 5.31, 11.82], [0.0, 7.87, 11.85], [1.57, 10.2, 12.75], [3.14, 0.47, 12.81], [3.14, 3.63, 13.31], [1.57, 7.92, 13.78], [0.0, 11.01, 13.79], [1.57, 4.86, 13.79], [1.57, 1.8, 13.8], [0.0, 6.09, 14.27], [0.0, 9.25, 14.78], [1.57, 11.82, 14.83], [3.14, 1.85, 15.7], [1.57, 4.41, 15.75], [1.57, 7.58, 16.26], [3.14, 11.87, 16.73], [1.57, 2.66, 16.74], [0.0, 8.81, 16.74], [0.0, 5.74, 16.75], [1.57, 10.03, 17.22], [1.57, 0.9, 17.72], [0.0, 3.47, 17.78], [1.57, 5.79, 18.65], [0.0, 8.36, 18.7], [0.0, 11.52, 19.2], [1.57, 3.52, 19.68], [0.0, 6.6, 19.69], [1.57, 0.46, 19.69], [1.57, 9.69, 19.69], [0.0, 1.68, 20.17], [0.0, 4.85, 20.67], [1.57, 7.41, 20.72], [0.0, 9.74, 21.59], [1.57, 0.01, 21.65], [1.57, 3.18, 22.15], [3.14, 7.47, 22.63], [1.57, 10.55, 22.63], [0.0, 4.4, 22.63], [0.0, 1.34, 22.64], [1.57, 5.63, 23.11], [1.57, 8.79, 23.62], [0.0, 11.36, 23.67], [1.56, 1.35, 24.51], [6.28, 3.92, 24.58], [-0.0, 7.16, 25.11], [1.58, 11.52, 25.69], [6.28, 2.15, 25.55], [1.57, 8.37, 25.59], [1.57, 5.28, 25.54], [6.27, 9.62, 26.05], [6.22, 0.42, 26.68], [1.58, 3.0, 26.51], [0.04, 5.3, 27.45], [1.55, 7.9, 27.59], [1.6, 11.13, 28.48], [3.16, 3.0, 28.28], [1.57, 6.11, 28.55], [0.07, 0.17, 28.89], [6.27, 9.34, 28.36], [1.63, 1.4, 28.87], [1.6, 4.31, 29.48], [3.23, 6.85, 29.62], [4.71, 2.18, 6.96], [3.14, 4.69, 6.9], [3.14, 7.94, 7.35], [4.71, 0.0, 8.03], [3.14, 3.03, 7.89], [4.71, 9.11, 7.84], [4.71, 5.94, 7.79], [3.14, 10.44, 8.12], [3.14, 1.27, 8.92], [4.71, 3.84, 8.96], [3.14, 6.23, 9.8], [4.71, 8.82, 9.83], [4.71, 11.92, 10.39], [6.28, 3.97, 10.81], [4.71, 7.05, 10.81], [3.14, 0.86, 10.86], [3.14, 10.12, 10.89], [4.71, 2.08, 11.33], [4.71, 5.31, 11.82], [3.14, 7.87, 11.85], [4.71, 10.2, 12.75], [6.28, 0.47, 12.81], [6.28, 3.63, 13.31], [4.71, 7.92, 13.78], [3.14, 11.01, 13.79], [4.71, 4.86, 13.79], [4.71, 1.8, 13.8], [3.14, 6.09, 14.27], [3.14, 9.25, 14.78], [4.71, 11.82, 14.83], [6.28, 1.85, 15.7], [4.71, 4.41, 15.75], [4.71, 7.58, 16.26], [6.28, 11.87, 16.73], [4.71, 2.66, 16.74], [3.14, 8.81, 16.74], [3.14, 5.74, 16.75], [4.71, 10.03, 17.22], [4.71, 0.9, 17.72], [3.14, 3.47, 17.78], [4.71, 5.79, 18.65], [3.14, 8.36, 18.7], [3.14, 11.52, 19.2], [4.71, 3.52, 19.68], [3.14, 6.6, 19.69], [4.71, 0.46, 19.69], [4.71, 9.69, 19.69], [3.14, 1.68, 20.17], [3.14, 4.85, 20.67], [4.71, 7.41, 20.72], [3.14, 9.74, 21.59], [4.71, 0.01, 21.65], [4.71, 3.18, 22.15], [6.28, 7.47, 22.63], [4.71, 10.55, 22.63], [3.14, 4.4, 22.63], [3.14, 1.34, 22.64], [4.71, 5.63, 23.11], [4.71, 8.79, 23.62], [3.14, 11.36, 23.67], [4.72, 1.37, 24.49], [3.14, 3.99, 24.57], [3.13, 7.15, 25.12], [4.69, 11.52, 25.53], [3.14, 2.18, 25.48], [4.7, 8.36, 25.6], [4.71, 5.28, 25.54], [3.15, 9.59, 26.14], [3.17, 0.5, 26.51], [4.71, 2.98, 26.54], [3.09, 5.32, 27.45], [4.7, 7.86, 27.6], [4.73, 11.02, 29.07], [0.02, 3.07, 28.27], [4.7, 6.01, 28.5], [3.17, 0.07, 29.01], [3.08, 9.19, 28.57], [4.74, 1.44, 29.32], [4.68, 4.21, 29.53], [6.22, 6.7, 29.59], [3.6, 2.99, 49.1], [4.82, 0.95, 48.04], [2.61, 3.01, 47.05], [0.27, 3.0, 46.93], [3.4, 0.95, 45.82], [1.06, 0.95, 45.85], [4.98, 3.0, 44.63], [0.15, 0.95, 43.74], [3.3, 3.0, 42.54], [1.83, 0.95, 41.63], [4.25, 3.0, 40.46], [0.3, 2.98, 40.37], [3.42, 0.95, 39.36], [5.76, 0.94, 39.27], [1.9, 2.98, 38.1], [0.43, 0.93, 37.19], [3.57, 2.98, 35.99], [5.06, 0.93, 35.06], [2.43, 3.42, 34.1], [0.24, 2.94, 33.75], [3.47, 0.92, 32.8], [1.71, 2.06, 31.99], [4.92, 2.82, 31.31], [0.44, 0.36, 31.16], [3.6, 7.09, 49.1], [4.82, 5.04, 48.04], [2.61, 7.11, 47.05], [0.27, 7.09, 46.93], [3.4, 5.04, 45.82], [1.06, 5.05, 45.85], [4.98, 7.1, 44.63], [0.15, 5.04, 43.74], [3.3, 7.1, 42.54], [1.83, 5.05, 41.63], [4.25, 7.09, 40.46], [0.3, 7.08, 40.37], [3.42, 5.05, 39.36], [5.76, 5.04, 39.27], [1.9, 7.07, 38.1], [0.43, 5.03, 37.19], [3.57, 7.08, 35.99], [5.09, 5.0, 35.08], [2.38, 7.58, 34.15], [0.23, 6.98, 33.76], [3.74, 4.92, 32.76], [1.58, 5.55, 32.7], [4.96, 6.97, 31.39], [1.09, 4.01, 31.07], [3.6, 11.19, 49.1], [4.82, 9.14, 48.04], [2.61, 11.2, 47.05], [0.27, 11.19, 46.93], [3.4, 9.14, 45.82], [1.06, 9.15, 45.85], [4.98, 11.19, 44.63], [0.15, 9.14, 43.74], [3.3, 11.19, 42.54], [1.83, 9.15, 41.63], [4.25, 11.19, 40.46], [0.3, 11.18, 40.37], [3.42, 9.14, 39.36], [5.76, 9.14, 39.27], [1.9, 11.17, 38.1], [0.43, 9.13, 37.19], [3.57, 11.18, 35.99], [5.06, 9.12, 35.05], [2.38, 11.72, 34.17], [0.18, 11.19, 33.97], [3.49, 8.96, 32.68], [1.42, 9.75, 32.81], [4.7, 11.1, 31.43], [0.23, 9.14, 31.0]], "largest_force_eV_per_A": 0.026}, "notes_on_the_results": {"warnings": ["Alone, the slab of CaPtO₃ carries a field, by which its bare levels were moved 0.16 eV.", "Alone, the slab of CaPtO₃ has states deep in its gap, as a face that isn't fully reconstructed does. Its bare levels, the dipole and the work may therefore be far from a real surface's, and so may the line-up where the crystals hardly bond.", "In the slab of YCuS₂, the elements' potentials have shifted from the bulk's by amounts that differ by 0.32 eV, and their mean places its edges.", "The joined cell has next to no gap in r²SCAN, so the offsets depend on how the states there are filled.", "The joined cell has rearranged, moving an atom of Cu in YCuS₂ by 1.5 Å, and another search could end elsewhere."]}, "run_times": ["structure search with the learned potential PET-MAD and D3 (232 atoms): 979 s on 16 vCPUs (AMD EPYC).", "r²SCAN+rVV10 potentials and edges of a bulk crystal in our DFT code, 2 runs (10 to 16 atoms): 5 s each on 16 vCPUs (AMD EPYC).", "HSE06 band edges of a bulk crystal in our DFT code, 2 runs (10 to 16 atoms): 6 to 10 s each on 16 vCPUs (AMD EPYC).", "r²SCAN+rVV10 relaxation of a slab in our DFT code, 3 runs (72 to 232 atoms): 189 to 1,953 s each on 16 vCPUs (Intel Xeon).", "r²SCAN+rVV10 single point of a slab in our DFT code, 3 runs (72 to 232 atoms): 55 to 504 s each on 16 vCPUs (Intel Xeon)."]}